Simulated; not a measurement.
{"series": "Single impacts of Ar at 25 eV on α-quartz SiO₂(0001), along the normal, aimed at a point 0.1 Å from the highest atom of the first element in the host's formula", "what_changes": "the surface's ending or coverage, and with it the atoms at the aim", "about": "These values are gathered from the members' own records, and the series may have further members that aren't given here. A pair of members is compared in the methods that have both. The methods disagree on it if two put it in opposite orders, each by more than any stated margin, and it's otherwise too close to tell if one is within that margin. Signs are counted likewise. A percentage is null where the mean size is within the margin. Agreement between methods doesn't show that they're right.", "quantities": [{"quantity": "the share of its energy that the projectile takes away, in %", "methods_and_checks": ["Each value is from one trajectory of a neutral atom into a slab at rest, by Born–Oppenheimer dynamics in VASP in the functional that is named. It hasn't been checked against measurements. The periodic cells are small, which can change what leaves and the damage. Such cells were tested against much larger ones with Ar, on a learned potential. Where either cell lost an atom off its top, both lost as many in about 70%. The counts of broken bonds differed by 28% of their mean. Bonds are judged by distance."], "members": [{"member": "bare α-quartz SiO₂(0001), closed by siloxane bridges", "note": "In r²SCAN: The Ar is reflected, and keeps 2.93 eV (11.7% of its energy). Nothing else leaves within 537 fs. No bond is left broken or new.", "r²SCAN": 11.7}, {"member": "α-quartz SiO₂(0001) with 9.7 geminal silanols per nm²", "note": "In r²SCAN: The Ar is reflected, and keeps 1.31 eV (5.2% of its energy). Nothing else leaves within 309 fs. No bond is left broken or new. Its own record lists a doubt.", "r²SCAN": 5.2}, {"member": "α-quartz SiO₂(0001) with 9.7 geminal silanols per nm², after adding 2.8 HCl per nm²", "note": "In r²SCAN: The Ar is reflected, and keeps 1.18 eV (4.7% of its energy). Nothing else leaves within 415 fs. Once relaxed, atoms of the slab that have moved by over 1 Å: 1 Si, 2 Cl, 2 O and 6 H (the deepest began 1.2 Å beneath the host's top). The furthest move is 3.80 Å. Bonds between its remaining atoms that are broken: 1 Si–O, 1 O–H and 1 Cl–H. New ones: 2 Si–O and 2 O–H (1.03 to 1.86 Å). Its own record lists a doubt.", "r²SCAN": 4.7}, {"member": "α-quartz SiO₂(0001) with 9.7 geminal silanols per nm², after adding 2.8 HF per nm²", "note": "In r²SCAN: The Ar is reflected, and keeps 0.77 eV (3.1% of its energy). Knocked off the top: H₂O (loose before the impact) and H₂O (loose before the impact). Once relaxed, atoms of the slab that have moved by over 1 Å: 1 H (it began 0.4 Å above the host's top). The furthest move is 1.11 Å. Bonds between its remaining atoms that are broken: none. New ones: none. Its own record lists a doubt.", "r²SCAN": 3.1}, {"member": "α-quartz SiO₂(0001) with 9.7 geminal silanols per nm², after adding 5.6 HCl per nm²", "note": "In r²SCAN: The Ar is reflected, and keeps 0.59 eV (2.4% of its energy). Nothing else leaves within 561 fs. No bond is left broken or new. Its own record lists a doubt.", "r²SCAN": 2.4}, {"member": "α-quartz SiO₂(0001) with 9.7 geminal silanols per nm², after adding 5.6 HF per nm²", "note": "In r²SCAN: The Ar is reflected, and keeps 0.88 eV (3.5% of its energy). Knocked off the top: H₂O (from the loose H₃O), H₂O (loose before the impact) and H₂O (loose before the impact). Once relaxed, atoms of the slab that have moved by over 1 Å: 6 O, 2 F and 13 H (the deepest began 1.9 Å beneath the host's top), of which 2 took a like atom's place (2 with no change of bonds, as when a group turns). The furthest move is 7.34 Å. Bonds between its remaining atoms that are broken: 1 Si–O, 1 Si–F and 1 O–H. New ones: 2 O–H and 1 Si–F (0.97 to 1.58 Å). Its own record lists a doubt.", "r²SCAN": 3.5}, {"member": "α-quartz SiO₂(0001) with 9.7 geminal silanols per nm², after 6.3 exchanges per nm² of OH for Cl", "note": "In r²SCAN: The Ar is reflected, and keeps 0.86 eV (3.4% of its energy). Knocked off the top: HCl (loose before the impact). Once relaxed, atoms of the slab that have moved by over 1 Å: 2 H (the deepest began 0.2 Å beneath the host's top), of which 1 took a like atom's place (1 with no change of bonds, as when a group turns). The furthest move is 1.55 Å. Bonds between its remaining atoms that are broken: none. New ones: none. Its own record lists a doubt.", "r²SCAN": 3.4}, {"member": "α-quartz SiO₂(0001) with 9.7 geminal silanols per nm², after 6.3 exchanges per nm² of OH for F", "note": "In r²SCAN: The Ar is reflected, and keeps 1.14 eV (4.6% of its energy). Nothing else leaves within 542 fs. No bond is left broken or new. Its own record lists a doubt.", "r²SCAN": 4.6}, {"member": "α-quartz SiO₂(0001) with 9.7 geminal silanols per nm², after 9.7 exchanges per nm² of OH for Cl", "note": "In r²SCAN: The Ar is reflected, and keeps 2.80 eV (11.2% of its energy). Nothing else leaves within 535 fs. No bond is left broken or new.", "r²SCAN": 11.2}, {"member": "α-quartz SiO₂(0001) with 9.7 geminal silanols per nm², after 9.7 exchanges per nm² of OH for F", "note": "In r²SCAN: The Ar is reflected, and keeps 0.32 eV (1.3% of its energy). Nothing else leaves within 414 fs. No bond is left broken or new. Its own record lists a doubt.", "r²SCAN": 1.3}]}, {"quantity": "the projectile's greatest depth beneath the top layer of Si atoms, in Å", "methods_and_checks": ["Each value is from one trajectory of a neutral atom into a slab at rest, by Born–Oppenheimer dynamics in VASP in the functional that is named. It hasn't been checked against measurements. That layer's height is the one above which the slab at rest has about one such atom per 30 Å²."], "members": [{"member": "bare α-quartz SiO₂(0001), closed by siloxane bridges", "note": "Its highest Si, which is bonded to 4 O, lies 0.0 Å above that layer, and its highest atom of any kind 0.6 Å.", "r²SCAN": -1.34}, {"member": "α-quartz SiO₂(0001) with 9.7 geminal silanols per nm²", "note": "Its highest Si, which is bonded to 4 O, lies 0.0 Å above that layer, and its highest atom of any kind 1.0 Å. Its own record lists a doubt.", "r²SCAN": -1.34}, {"member": "α-quartz SiO₂(0001) with 9.7 geminal silanols per nm², after adding 2.8 HCl per nm²", "note": "Its highest Si, which is bonded to 4 O, lies 0.1 Å above that layer, and its highest atom of any kind 3.5 Å. Its own record lists a doubt.", "r²SCAN": -1.43}, {"member": "α-quartz SiO₂(0001) with 9.7 geminal silanols per nm², after adding 2.8 HF per nm²", "note": "Its highest Si, which is bonded to 4 O, lies 0.0 Å above that layer, and its highest atom of any kind 3.6 Å. Its own record lists a doubt.", "r²SCAN": -1.31}, {"member": "α-quartz SiO₂(0001) with 9.7 geminal silanols per nm², after adding 5.6 HCl per nm²", "note": "Its highest Si, which is bonded to 4 O, lies 0.1 Å above that layer, and its highest atom of any kind 5.2 Å. Its own record lists a doubt.", "r²SCAN": -1.58}, {"member": "α-quartz SiO₂(0001) with 9.7 geminal silanols per nm², after adding 5.6 HF per nm²", "note": "Its highest Si, which is bonded to 2 O and 3 F, lies 0.2 Å above that layer, and its highest atom of any kind 4.4 Å. Its own record lists a doubt.", "r²SCAN": -2.53}, {"member": "α-quartz SiO₂(0001) with 9.7 geminal silanols per nm², after 6.3 exchanges per nm² of OH for Cl", "note": "Its highest Si, which is bonded to 1 Cl and 3 O, lies 0.1 Å above that layer, and its highest atom of any kind 3.9 Å. Its own record lists a doubt.", "r²SCAN": -1.76}, {"member": "α-quartz SiO₂(0001) with 9.7 geminal silanols per nm², after 6.3 exchanges per nm² of OH for F", "note": "Its highest Si, which is bonded to 3 O and 1 F, lies 0.1 Å above that layer, and its highest atom of any kind 1.3 Å. Its own record lists a doubt.", "r²SCAN": -1.44}, {"member": "α-quartz SiO₂(0001) with 9.7 geminal silanols per nm², after 9.7 exchanges per nm² of OH for Cl", "note": "Its highest Si, which is bonded to 2 Cl and 2 O, lies 0.9 Å above that layer, and its highest atom of any kind 2.5 Å.", "r²SCAN": -2.43}, {"member": "α-quartz SiO₂(0001) with 9.7 geminal silanols per nm², after 9.7 exchanges per nm² of OH for F", "note": "Its highest Si, which is bonded to 2 O and 2 F, lies 0.0 Å above that layer, and its highest atom of any kind 1.3 Å. Its own record lists a doubt.", "r²SCAN": -1.3}]}, {"quantity": "the greatest kinetic energy of any of the slab's atoms, in eV", "methods_and_checks": ["Each value is from one trajectory of a neutral atom into a slab at rest, by Born–Oppenheimer dynamics in VASP in the functional that is named. It hasn't been checked against measurements."], "members": [{"member": "bare α-quartz SiO₂(0001), closed by siloxane bridges", "r²SCAN": 4.64}, {"member": "α-quartz SiO₂(0001) with 9.7 geminal silanols per nm²", "note": "Its own record lists a doubt.", "r²SCAN": 4.49}, {"member": "α-quartz SiO₂(0001) with 9.7 geminal silanols per nm², after adding 2.8 HCl per nm²", "note": "Its own record lists a doubt.", "r²SCAN": 7.0}, {"member": "α-quartz SiO₂(0001) with 9.7 geminal silanols per nm², after adding 2.8 HF per nm²", "note": "Its own record lists a doubt.", "r²SCAN": 7.7}, {"member": "α-quartz SiO₂(0001) with 9.7 geminal silanols per nm², after adding 5.6 HCl per nm²", "note": "Its own record lists a doubt.", "r²SCAN": 9.59}, {"member": "α-quartz SiO₂(0001) with 9.7 geminal silanols per nm², after adding 5.6 HF per nm²", "note": "Its own record lists a doubt.", "r²SCAN": 11.08}, {"member": "α-quartz SiO₂(0001) with 9.7 geminal silanols per nm², after 6.3 exchanges per nm² of OH for Cl", "note": "Its own record lists a doubt.", "r²SCAN": 14.45}, {"member": "α-quartz SiO₂(0001) with 9.7 geminal silanols per nm², after 6.3 exchanges per nm² of OH for F", "note": "Its own record lists a doubt.", "r²SCAN": 8.0}, {"member": "α-quartz SiO₂(0001) with 9.7 geminal silanols per nm², after 9.7 exchanges per nm² of OH for Cl", "r²SCAN": 7.98}, {"member": "α-quartz SiO₂(0001) with 9.7 geminal silanols per nm², after 9.7 exchanges per nm² of OH for F", "note": "Its own record lists a doubt.", "r²SCAN": 10.61}]}, {"quantity": "the potential energy at the step with the greatest force on the projectile, in eV", "methods_and_checks": ["Single points in VASP on structures from one r²SCAN trajectory for each member, counted from the slab at rest and the projectile far away. All the methods share those structures, and what an impact leaves is partly chance, so their agreement doesn't make a jump between members a trend. No such energy has been checked against a measurement."], "members": [{"member": "bare α-quartz SiO₂(0001), closed by siloxane bridges", "r²SCAN": 15.79, "r²SCAN+rVV10": 15.64, "PBEsol": 15.17, "RPBE": 16.57}, {"member": "α-quartz SiO₂(0001) with 9.7 geminal silanols per nm²", "note": "Its own record lists a doubt.", "r²SCAN": 10.89, "r²SCAN+rVV10": 10.72, "PBEsol": 10.31, "RPBE": 11.54}, {"member": "α-quartz SiO₂(0001) with 9.7 geminal silanols per nm², after adding 2.8 HCl per nm²", "note": "Its own record lists a doubt.", "r²SCAN": 9.04, "r²SCAN+rVV10": 8.84, "PBEsol": 8.63, "RPBE": 9.79}, {"member": "α-quartz SiO₂(0001) with 9.7 geminal silanols per nm², after adding 2.8 HF per nm²", "note": "Its own record lists a doubt.", "r²SCAN": 9.47, "r²SCAN+rVV10": 9.3, "PBEsol": 8.97, "RPBE": 10.13}, {"member": "α-quartz SiO₂(0001) with 9.7 geminal silanols per nm², after adding 5.6 HCl per nm²", "note": "Its own record lists a doubt.", "r²SCAN": 7.6, "r²SCAN+rVV10": 7.47, "PBEsol": 7.06, "RPBE": 7.79}, {"member": "α-quartz SiO₂(0001) with 9.7 geminal silanols per nm², after adding 5.6 HF per nm²", "note": "Its own record lists a doubt.", "r²SCAN": 7.01, "r²SCAN+rVV10": 6.94, "PBEsol": 6.58, "RPBE": 7.27}, {"member": "α-quartz SiO₂(0001) with 9.7 geminal silanols per nm², after 6.3 exchanges per nm² of OH for Cl", "note": "Its own record lists a doubt.", "r²SCAN": 11.56, "r²SCAN+rVV10": 11.39, "PBEsol": 10.8, "RPBE": 11.93}, {"member": "α-quartz SiO₂(0001) with 9.7 geminal silanols per nm², after 6.3 exchanges per nm² of OH for F", "note": "Its own record lists a doubt.", "r²SCAN": 8.91, "r²SCAN+rVV10": 8.75, "PBEsol": 8.45, "RPBE": 9.47}, {"member": "α-quartz SiO₂(0001) with 9.7 geminal silanols per nm², after 9.7 exchanges per nm² of OH for Cl", "r²SCAN": 7.67, "r²SCAN+rVV10": 7.55, "PBEsol": 7.05, "RPBE": 7.88}, {"member": "α-quartz SiO₂(0001) with 9.7 geminal silanols per nm², after 9.7 exchanges per nm² of OH for F", "note": "Its own record lists a doubt.", "r²SCAN": 6.76, "r²SCAN+rVV10": 6.66, "PBEsol": 6.41, "RPBE": 7.13}], "agreement": {"margin": 0.2, "all methods": {"on_each_member's_sign": {"agree": 10, "disagree": 0}, "on_each_pair's_order": {"agree": 42, "disagree": 0, "too_close_to_tell": 3}}, "r²SCAN+rVV10 against r²SCAN": {"on_each_member's_sign": {"agree": 10, "disagree": 0}, "on_each_pair's_order": {"agree": 43, "disagree": 0, "too_close_to_tell": 2}, "mean_difference": -0.144, "mean_absolute_difference_as_percent_of_the_mean_size": 1.5, "mean_absolute_difference_in_changes_between_members_as_percent_of_their_mean_size": 1.5}, "PBEsol against r²SCAN": {"on_each_member's_sign": {"agree": 10, "disagree": 0}, "on_each_pair's_order": {"agree": 42, "disagree": 0, "too_close_to_tell": 3}, "mean_difference": -0.527, "mean_absolute_difference_as_percent_of_the_mean_size": 5.6, "mean_absolute_difference_in_changes_between_members_as_percent_of_their_mean_size": 4.8}, "RPBE against r²SCAN": {"on_each_member's_sign": {"agree": 10, "disagree": 0}, "on_each_pair's_order": {"agree": 42, "disagree": 0, "too_close_to_tell": 3}, "mean_difference": 0.48, "mean_absolute_difference_as_percent_of_the_mean_size": 5.1, "mean_absolute_difference_in_changes_between_members_as_percent_of_their_mean_size": 9.0}}}, {"quantity": "the lasting energy of the relaxed slab and of all that left it, in eV", "methods_and_checks": ["Single points in VASP on structures from one r²SCAN trajectory for each member, counted from the slab at rest and the projectile far away. All the methods share those structures, and what an impact leaves is partly chance, so their agreement doesn't make a jump between members a trend. No such energy has been checked against a measurement. The periodic cells are small, which can change what leaves and the damage. Such cells were tested against much larger ones with Ar, on a learned potential. Where either cell lost an atom off its top, both lost as many in about 70%. The counts of broken bonds differed by 28% of their mean. Bonds are judged by distance."], "members": [{"member": "bare α-quartz SiO₂(0001), closed by siloxane bridges", "note": "No bond is left broken or new."}, {"member": "α-quartz SiO₂(0001) with 9.7 geminal silanols per nm²", "note": "No bond is left broken or new. Its own record lists a doubt."}, {"member": "α-quartz SiO₂(0001) with 9.7 geminal silanols per nm², after adding 2.8 HCl per nm²", "note": "Its own record lists a doubt.", "r²SCAN": 3.87, "r²SCAN+rVV10": 3.85, "PBEsol": 3.6, "RPBE": 3.67}, {"member": "α-quartz SiO₂(0001) with 9.7 geminal silanols per nm², after adding 2.8 HF per nm²", "note": "Its own record lists a doubt.", "r²SCAN": 1.22, "r²SCAN+rVV10": 1.42, "PBEsol": 1.44, "RPBE": 0.64}, {"member": "α-quartz SiO₂(0001) with 9.7 geminal silanols per nm², after adding 5.6 HCl per nm²", "note": "No bond is left broken or new. Its own record lists a doubt."}, {"member": "α-quartz SiO₂(0001) with 9.7 geminal silanols per nm², after adding 5.6 HF per nm²", "note": "Its own record lists a doubt.", "r²SCAN": 2.24, "r²SCAN+rVV10": 2.6, "PBEsol": 2.47, "RPBE": 0.96}, {"member": "α-quartz SiO₂(0001) with 9.7 geminal silanols per nm², after 6.3 exchanges per nm² of OH for Cl", "note": "Its own record lists a doubt.", "r²SCAN": 0.23, "r²SCAN+rVV10": 0.35, "PBEsol": 0.32, "RPBE": 0.04}, {"member": "α-quartz SiO₂(0001) with 9.7 geminal silanols per nm², after 6.3 exchanges per nm² of OH for F", "note": "No bond is left broken or new. Its own record lists a doubt."}, {"member": "α-quartz SiO₂(0001) with 9.7 geminal silanols per nm², after 9.7 exchanges per nm² of OH for Cl", "note": "No bond is left broken or new."}, {"member": "α-quartz SiO₂(0001) with 9.7 geminal silanols per nm², after 9.7 exchanges per nm² of OH for F", "note": "No bond is left broken or new. Its own record lists a doubt."}], "agreement": {"margin": 0.3, "all methods": {"on_each_member's_sign": {"agree": 3, "disagree": 0, "too_close_to_tell": 1}, "on_each_pair's_order": {"agree": 6, "disagree": 0}}, "r²SCAN+rVV10 against r²SCAN": {"on_each_member's_sign": {"agree": 3, "disagree": 0, "too_close_to_tell": 1}, "on_each_pair's_order": {"agree": 6, "disagree": 0}, "mean_difference": 0.165, "mean_absolute_difference_as_percent_of_the_mean_size": 9.3, "mean_absolute_difference_in_changes_between_members_as_percent_of_their_mean_size": 10.2}, "PBEsol against r²SCAN": {"on_each_member's_sign": {"agree": 3, "disagree": 0, "too_close_to_tell": 1}, "on_each_pair's_order": {"agree": 6, "disagree": 0}, "mean_difference": 0.0675, "mean_absolute_difference_as_percent_of_the_mean_size": 10.7, "mean_absolute_difference_in_changes_between_members_as_percent_of_their_mean_size": 13.7}, "RPBE against r²SCAN": {"on_each_member's_sign": {"agree": 3, "disagree": 0, "too_close_to_tell": 1}, "on_each_pair's_order": {"agree": 6, "disagree": 0}, "mean_difference": -0.563, "mean_absolute_difference_as_percent_of_the_mean_size": 29.8, "mean_absolute_difference_in_changes_between_members_as_percent_of_their_mean_size": 30.6}}}]}